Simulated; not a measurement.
{"film": "amorphous In–Ga–Zn oxide (In:Ga:Zn = 1:3:6)", "defect": "one H in an oxygen vacancy", "series": "Single H atoms in oxygen vacancies in amorphous In–Ga–Zn oxide (In:Ga:Zn = 1:3:6), from site to site", "method": "Plane-wave PAW DFT in our DFT code, at the one k-point (¼, ¼, ¼) and at the film's own fixed lattice. r²SCAN found the structures, with the middle of a smooth cutoff at 330 eV in the searches and then at 540 eV. HSE06, DD-PBE0 and HISS are single points at those structures, at 510 eV. DD-PBE0 has 1/ε∞ = 0.288 of exact exchange, by the film's calculated ε∞, and HISS is a double range-separated hybrid. An even number of electrons was relaxed without spin, and then tested for a lower magnetic state in r²SCAN, but in the hybrids only at saddles with a narrow gap. \"HSE06, relaxed\" is no single point, but has each structure converged again in HSE06. At each charge DFT relaxed starting structures about the site, and for a full shell that stayed there a learned potential proposed more. The lowest form at the site was taken, which needn't be the lowest in the cell. Where hops were searched, it then settled, step by step, into any lower minimum that it reaches with its electrons kept, either over less than 0.2 eV or, if that minimum is no hop away, by a way no higher than its lowest hop. Values are for the settled form unless they say otherwise. Only forms with the H on metal were searched, and a hydroxyl beside trapped electrons may lie lower. Further electrons count as the defect's if a metal within 4.2 Å of the H has a good share of them, so their trap may be a new bond beside it. Some starts at −1 moved metals or an O by 1 to 3 Å to make room for one, and how fast such a form arises is unknown. The learned potential followed up only the first round of those starts, and only where that gave a new or lower form. A hop moves an O or H by over 1.5 Å to another site, or changes what an H is bonded to. It keeps any trapped electrons at every minimum and saddle on its way, and in r²SCAN has a barrier back of at least 0.15 eV. Its barrier is r²SCAN's highest saddle over the start, with no zero-point energy or correction for images. Where it has several, those within 0.1 eV of that one were tested too, and some lower ones, as where its prefactor is large. Its rate adds the waiting time over any of them that lengthens the wait by a quarter or more in some method. An untested one may still be the slowest. A rate is along that one way, and counts no time in any minimum but the start. A hop's end may fall further. A single hop may be undone, so these aren't the activation energies of diffusion. Climbing-image nudged elastic bands (NEBs) ran towards the likeliest neighbouring minima. A saddle was sought at each hump, and any that converged was relaxed down both sides, until saddles, or NEBs with no hump, joined the two ends, or a few rounds had run. The lowest hops found are given, with each sort of end in turn. Rates are from harmonic transition-state theory with quantum modes and no thermal expansion, times Skodje and Truhlar's tunnelling factor for a parabolic barrier. A prefactor is one saddle's rate divided by exp(−barrier/kT), so it includes the zero-point energy, which the barrier leaves out. Every method's rate has r²SCAN's prefactor, in which any other mode within 15 cm⁻¹ of zero counts as 15. The modes are the whole cell's, at the lower cutoff. Structures and charges are r²SCAN's. In, Ga and Zn count as bonded to O within 2.65, 2.35 and 2.5 Å, and to H within 2.45, 2.2 and 2.25. A bond to O is broken or made if it passes that by 0.15 Å on both sides. Coordinates are in Å from the O, the vacant site, the H or the middle of two H.", "film's_making": "The film is modelled by 8 cubic, periodic and stoichiometric cells of 154 atoms, with no surface and no hydrogen of their own. A learned potential cooled each from a melt, at 10 K/ps from 1,900 to 700 K, at no pressure. r²SCAN relaxed the cells to zero pressure, though a cube keeps a shear stress of about 1 GPa, and aged them: it put a vacancy (neutral, and +2) or a proton at each O, or a hydride beside each metal atom, relaxed, undid that and relaxed again, and kept any form that was over 0.04 eV lower with no O–O or metal–metal bond. A wider search can still find lower ones. A sputtered or ALD film isn't made so, and its structure may differ.", "known_errors": "At 34 sites r²SCAN's search was repeated with twice the effort and another seed. Of their 50 lowest barriers, 37 stayed within 0.05 eV. The rest moved by a median of 24%, and three several-fold, mostly as the defect began in another form. At the full cutoff and with opposite finite differences, 12 hops' r²SCAN prefactors moved by 0.08 of a decade (root mean square; 20%), but the harmonic approximation itself wasn't tested. Converged again in cells eight times as large, in r²SCAN at the lower cutoff, 61 barriers moved by 0.10 eV (root mean square; 12% of their mean), and most where the defect rearranges the film widely. Nine more had saddles whose filled level lay over r²SCAN's conduction edge or within 0.3 eV of it, and at least four of those ionised. Even with their electrons kept at the defect, the nine fell by 25% on average (17% in HSE06 at those structures), and two by over 75%. At the same structures, 31 r²SCAN barriers differed in VASP by 0.05 eV (root mean square; 6%). Against the RPA at the same structures, 36 barriers of defects with H were on average 12% lower in r²SCAN, and 7 to 8% in HSE06 and DD-PBE0, while HISS's scattered by 12%. For 24 of bare vacancies, the root mean square difference was 5% in HSE06 and DD-PBE0, 10% in r²SCAN and 14% in HISS.", "lab_check": "We found no measured barrier or rate that is known to be this defect's, so these values are unchecked. Models of films' anneals and transistors' drift that were built on like calculations have missed their tests against measurements.", "cell": {"atoms": "In7 Ga21 Zn42 O84", "side_Å": 12.38, "film's_density_g/cm³": 5.44}, "site": "cell 2, site 127 (GaZn3), an O that was chosen at random, apart from its cell's others", "charges": [{"charge": "+1", "start": {"vacant_O_site_in_the_perfect_film": {"its_metals_(and_how_many_O_each_has)": "Ga at 1.87 Å (4 O), Zn at 1.98 Å (4 O), Zn at 2.01 Å (4 O), Zn at 2.08 Å (4 O)", "Bader_charge_e": -1.31, "electron's_potential_energy_over_the_mean_at_O_eV": -0.23}, "hydrogen_is": "H on metal", "hydrogen": [{"nearest_O_Å": 2.83, "its_metals": "Zn at 1.67 Å (3 O), Zn at 1.74 Å (3 O)", "Bader_charge_e": -0.44}]}, "search": "36 relaxations at neighbouring places, 24 NEBs and 39 saddles", "hops": [{"hop": "from H on metal to a hydroxyl", "saddles_on_the_way": 1, "H_moves_Å": [2.51], "film's_change": {"furthest_move": "Zn by 0.68 Å", "move_over_0.5_Å": "1 Zn", "bonds_broken": "1 Zn–O", "bonds_made": "1 Zn–O"}, "saddle": {"its_unstable_mode_moves_most": "H", "hydrogen": [{"nearest_O_Å": 1.446, "next_O_Å": 2.54, "between_those_O_Å": 3.07, "nearest_O's_metals": "Ga at 1.82 Å (4 O), Zn at 1.96 Å (5 O), Zn at 2.20 Å (5 O)", "its_metals": "Zn at 1.73 Å (3 O), Zn at 1.98 Å (3 O)", "Bader_charge_e": 0.02}], "atoms_within_3.5_Å_of_the_moving_H_xyz": "H 0.00 0.00 0.00; O -0.38 0.25 -1.37; Zn -1.18 -0.14 1.26; Zn 1.43 0.13 1.36; O 2.30 1.06 -0.12; O -2.45 -1.14 -0.06; Zn 0.35 -1.27 -2.38; Ga -0.69 1.97 -1.89; Zn -1.18 -2.64 0.04; O -1.97 1.61 1.72; O 0.23 -2.85 -1.16; Zn -2.40 -0.40 -1.94; O 1.14 2.17 2.05; O 2.28 -1.22 -2.05; O -0.21 3.27 -0.67; Ga 2.95 0.46 -1.67", "imaginary_wavenumber_cm⁻¹": 1208}, "end": {"hydrogen_is": "a hydroxyl", "hydrogen": [{"nearest_O_Å": 1.01, "next_O_Å": 1.58, "between_those_O_Å": 2.58, "nearest_O's_metals": "Ga at 1.85 Å (4 O), Zn at 2.00 Å (5 O)", "Bader_charge_e": 0.62}], "trapped_electrons": {"of_the_highest_filled_level": "Zn with 3 O has 20% (and gains 0.56 e), Zn with 3 O has 18% (and gains 0.41 e), Zn with 3 O has 8% (and gains 0.17 e)", "closest_of_those_metals": "Zn–Zn at 2.47 Å, against 2.74 in the perfect film"}}, "end_over_the_start_eV": {"r²SCAN": 0.39, "HSE06": 0.38, "DD-PBE0": 0.43, "HISS": 0.57, "HSE06, relaxed": 0.37}, "barrier_eV": {"r²SCAN": 1.28, "HSE06": 1.39, "DD-PBE0": 1.46, "HISS": 1.63, "HSE06, relaxed": 1.39}, "barrier's_range_across_methods": {"eV": 0.35, "percent_of_their_mean": 24}, "zero-point_change_eV": -0.08, "rates": {"100 °C": {"prefactor_THz": 190.0, "log10_of_the_rate_per_second": {"r²SCAN": -3.0, "HSE06": -4.5, "DD-PBE0": -5.4, "HISS": -7.7, "HSE06, relaxed": -4.5}, "range_in_decades": 4.7, "H's_rate_over_D's": 3.4}, "250 °C": {"prefactor_THz": 66.0, "log10_of_the_rate_per_second": {"r²SCAN": 1.5, "HSE06": 0.4, "DD-PBE0": -0.2, "HISS": -1.9, "HSE06, relaxed": 0.4}, "range_in_decades": 3.4, "H's_rate_over_D's": 2.1}, "400 °C": {"prefactor_THz": 45.0, "log10_of_the_rate_per_second": {"r²SCAN": 4.1, "HSE06": 3.2, "DD-PBE0": 2.7, "HISS": 1.5, "HSE06, relaxed": 3.3}, "range_in_decades": 2.6, "H's_rate_over_D's": 1.8}}}, {"hop": "from H on metal to a hydroxyl", "saddles_on_the_way": 1, "H_moves_Å": [2.18], "film's_change": {"furthest_move": "Zn by 0.41 Å"}, "saddle": {"its_unstable_mode_moves_most": "H", "hydrogen": [{"nearest_O_Å": 1.301, "next_O_Å": 2.59, "between_those_O_Å": 2.97, "nearest_O's_metals": "Ga at 1.83 Å (4 O), Zn at 1.99 Å (4 O), Zn at 2.12 Å (5 O)", "its_metals": "Zn at 1.83 Å (3 O), Zn at 2.11 Å (3 O)", "Bader_charge_e": 0.13}], "atoms_within_3.5_Å_of_the_moving_H_xyz": "H 0.00 0.00 0.00; O -0.12 0.24 1.27; Zn 1.36 0.20 -1.21; Zn -1.12 0.24 -1.77; Ga -1.00 -1.33 1.61; Zn -0.75 2.13 0.56; O 0.97 2.34 -0.51; O -2.19 -1.65 0.33; O -2.12 1.76 -0.94; Zn 1.41 0.76 2.44; O 2.79 -0.94 -0.39; O 0.20 -2.74 1.38", "imaginary_wavenumber_cm⁻¹": 1264}, "end": {"hydrogen_is": "a hydroxyl", "hydrogen": [{"nearest_O_Å": 0.985, "next_O_Å": 2.56, "between_those_O_Å": 3.02, "nearest_O's_metals": "Ga at 1.88 Å (4 O), Zn at 2.04 Å (4 O), Zn at 2.24 Å (5 O)", "Bader_charge_e": 0.54}], "trapped_electrons": {"of_the_highest_filled_level": "Zn with 3 O has 18% (and gains 0.52 e), Zn with 3 O has 17% (and gains 0.46 e), Zn with 3 O has 7% (and gains 0.14 e)", "closest_of_those_metals": "Zn–Zn at 2.51 Å, against 3.06 in the perfect film"}}, "end_over_the_start_eV": {"r²SCAN": 1.23, "HSE06": 1.28, "DD-PBE0": 1.35, "HISS": 1.57, "HSE06, relaxed": 1.27}, "barrier_eV": {"r²SCAN": 1.57, "HSE06": 1.68, "DD-PBE0": 1.75, "HISS": 1.97, "HSE06, relaxed": 1.67}, "barrier's_range_across_methods": {"eV": 0.4, "percent_of_their_mean": 23}, "zero-point_change_eV": -0.08, "rates": {"100 °C": {"prefactor_THz": 320.0, "log10_of_the_rate_per_second": {"r²SCAN": -6.7, "HSE06": -8.1, "DD-PBE0": -9.1, "HISS": -12.0, "HSE06, relaxed": -8.1}, "range_in_decades": 5.3, "H's_rate_over_D's": 3.4}, "250 °C": {"prefactor_THz": 110.0, "log10_of_the_rate_per_second": {"r²SCAN": -1.1, "HSE06": -2.1, "DD-PBE0": -2.8, "HISS": -4.9, "HSE06, relaxed": -2.0}, "range_in_decades": 3.8, "H's_rate_over_D's": 2.1}, "400 °C": {"prefactor_THz": 76.0, "log10_of_the_rate_per_second": {"r²SCAN": 2.1, "HSE06": 1.3, "DD-PBE0": 0.8, "HISS": -0.8, "HSE06, relaxed": 1.4}, "range_in_decades": 3.0, "H's_rate_over_D's": 1.8}}}, {"hop": "H moves among the metals", "saddles_on_the_way": 1, "H_moves_Å": [4.07], "film's_change": {"furthest_move": "Zn by 0.68 Å", "move_over_0.5_Å": "1 Zn", "bonds_broken": "1 Zn–O"}, "saddle": {"its_unstable_mode_moves_most": "H", "hydrogen": [{"nearest_O_Å": 2.234, "its_metals": "Zn at 1.64 Å (3 O), Ga at 1.66 Å (4 O)", "Bader_charge_e": -0.43}], "atoms_within_3.5_Å_of_the_moving_H_xyz": "H 0.00 0.00 0.00; Zn 1.09 0.64 -1.05; Ga -0.81 -0.85 1.17; O 0.44 -1.07 -1.91; O -1.83 0.73 1.07; O 0.84 2.18 0.22; O 0.82 -1.61 1.60; Ga -1.15 2.37 0.13; O -1.21 -2.44 0.06; Ga -1.29 -1.86 -1.71; Zn 1.63 -2.40 -1.29; O -2.81 -0.85 -1.64; O 2.39 0.80 -2.41", "imaginary_wavenumber_cm⁻¹": 150}, "end": {"hydrogen_is": "H on metal", "hydrogen": [{"nearest_O_Å": 2.361, "its_metals": "Ga at 1.64 Å (5 O), Zn at 1.76 Å (3 O)", "Bader_charge_e": -0.45}]}, "end_over_the_start_eV": {"r²SCAN": 1.35, "HSE06": 1.35, "DD-PBE0": 1.34, "HISS": 1.35, "HSE06, relaxed": 1.31}, "barrier_eV": {"r²SCAN": 2.58, "HSE06": 2.63, "DD-PBE0": 2.65, "HISS": 2.73, "HSE06, relaxed": 2.63}, "barrier's_range_across_methods": {"eV": 0.15, "percent_of_their_mean": 6}, "zero-point_change_eV": 0.04, "rates": {"100 °C": {"prefactor_THz": 1.1, "log10_of_the_rate_per_second": {"r²SCAN": -22.7, "HSE06": -23.4, "DD-PBE0": -23.7, "HISS": -24.8, "HSE06, relaxed": -23.5}, "range_in_decades": 2.0, "H's_rate_over_D's": 0.9}, "250 °C": {"prefactor_THz": 1.5, "log10_of_the_rate_per_second": {"r²SCAN": -12.6, "HSE06": -13.1, "DD-PBE0": -13.4, "HISS": -14.1, "HSE06, relaxed": -13.2}, "range_in_decades": 1.5, "H's_rate_over_D's": 1.0}, "400 °C": {"prefactor_THz": 1.8, "log10_of_the_rate_per_second": {"r²SCAN": -7.0, "HSE06": -7.4, "DD-PBE0": -7.6, "HISS": -8.2, "HSE06, relaxed": -7.4}, "range_in_decades": 1.1, "H's_rate_over_D's": 1.0}}}]}], "note_on_the_runs": "A run of rough relaxations has up to four, with the time of all and the steps of the longest.", "run_times": ["rough r²SCAN relaxations of a search, in our DFT code, 9 runs (154 atoms): 173 to 370 s each on 8 vCPUs (AMD EPYC).", "rough r²SCAN bands, with their saddles and descents, in our DFT code, 24 runs (154 atoms): 275 to 1,369 s each on 8 vCPUs (AMD EPYC, Intel Xeon).", "r²SCAN saddle search and single point, in our DFT code, 3 runs (154 atoms): 157 to 197 s each on 8 vCPUs (AMD EPYC).", "single points in HSE06, DD-PBE0, HISS, with the search for lower states, in our DFT code, 6 runs (154 atoms): 34 to 38 s each on one H200.", "HSE06 saddle search and single point, in our DFT code, 3 runs (154 atoms): 21 to 25 s each on one H200.", "r²SCAN relaxation and single point, in our DFT code, 3 runs (154 atoms): 131 to 217 s each on 8 vCPUs (AMD EPYC).", "HSE06 relaxation and single point, in our DFT code, 3 runs (154 atoms): 20 to 22 s each on one H200.", "the whole cell's rough r²SCAN force constants, by finite differences, in our DFT code, 4 runs (154 atoms): 130 to 162 s each on one H200."]}